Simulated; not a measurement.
{"formula": "TlLu(CO3)2", "space_group": "C2/c", "property": "phonon spectrum", "method": {"name": "harmonic phonons by finite displacements in r²SCAN", "program": "The DFT code for the forces and phonopy 4.13 for the dynamical matrices, with our own scripts for the force constants, their interpolation and the sums", "known_error": "In our tests of r²SCAN on insulators without moments, the highest optical frequency at Γ, without any longitudinal shift, was typically 1.3% from the measured one (91 crystals) and the entropy at 298 K 1.2% (62), with nine in ten within about 6 and 4%, but one soft polar mode was 30% too low. Those tests had phonopy's usual interpolation, and not this one, which hasn't been tested against measurement. It's least sure for the softest sound waves, which it can make too stiff or too soft, and so for the displacements, above all in layers, chains or molecules."}, "notes": ["The force constants are from frozen waves at 6 distinct wavevectors, on a superlattice that is at least 13 Å across. One further wave was calculated apart, and the interpolation doesn't use it.", "The LO–TO splitting is from Born charges and ε∞ found by perturbation theory with r²SCAN.", "The optical frequencies at Γ are without the shift of the longitudinal modes.", "The sums over the modes are given whether or not the crystal survives to each temperature, and leave out anharmonicity and thermal expansion.", "An instability between the calculated wavevectors could be missed, as could a weak one to a uniform strain.", "The Debye temperature is that of a Debye spectrum with the same mean frequency, and can lie far from the usual one, which rests on the sound waves.", "Wavevectors q are in the reciprocal axes of the conventional cell.", "The vibrations are calculated without spin–orbit coupling, which can shift them with such heavy atoms.", "The remaining notes are on the crystal's structure and ground state.", "The gap in r²SCAN is typically 20 to 30% too narrow, by our tests.", "With spin–orbit coupling a gap in r²SCAN is usually too narrow, so it needn't be nearer the real one than the gap without."], "values": {"has_imaginary_modes": false, "highest_frequency_cm-1": 1581, "optical_frequencies_at_gamma_cm-1": [30, 35, 47, 51, 58, 60, 63, 65, 92, 101, 105, 117, 127, 127, 130, 133, 140, 143, 143, 159, 162, 173, 180, 195, 205, 269, 282, 285, 285, 292, 300, 331, 341, 669, 675, 676, 681, 719, 723, 730, 739, 836, 837, 840, 841, 1129, 1133, 1135, 1142, 1396, 1419, 1421, 1442, 1448, 1453, 1454, 1504], "highest_longitudinal_frequency_at_gamma_cm-1": 1581, "frequencies_at_zone_boundary_cm-1": {"q = (1, 0, 0)": [22, 33, 43, 48, 57, 59, 62, 63, 73, 88, 103, 109, 111, 112, 128, 128, 134, 143, 145, 152, 157, 161, 167, 179, 194, 201, 204, 218, 272, 282, 282, 293, 303, 306, 353, 372, 674, 674, 677, 678, 720, 726, 726, 733, 837, 838, 839, 843, 1129, 1132, 1132, 1135, 1401, 1415, 1419, 1436, 1442, 1457, 1560, 1571], "q = (1/2, 1/2, 0)": [24, 28, 38, 42, 50, 54, 57, 62, 67, 86, 91, 97, 100, 107, 121, 122, 131, 134, 140, 145, 153, 155, 174, 174, 187, 191, 197, 214, 273, 281, 289, 290, 294, 321, 332, 364, 670, 675, 677, 679, 724, 726, 727, 732, 837, 837, 840, 842, 1131, 1133, 1134, 1136, 1414, 1421, 1425, 1428, 1455, 1456, 1518, 1562], "q = (0, 0, 1/2)": [27, 27, 33, 33, 43, 43, 53, 53, 67, 67, 71, 71, 90, 90, 121, 121, 137, 137, 139, 139, 148, 148, 165, 165, 177, 177, 203, 203, 276, 276, 287, 287, 316, 316, 335, 335, 671, 671, 679, 679, 725, 725, 733, 733, 838, 838, 841, 841, 1135, 1135, 1135, 1135, 1421, 1421, 1442, 1442, 1448, 1448, 1488, 1488], "q = (1, 0, 1/2)": [32, 32, 48, 48, 53, 53, 70, 70, 78, 78, 102, 102, 119, 119, 127, 127, 140, 140, 154, 154, 167, 167, 169, 169, 191, 191, 209, 209, 282, 282, 287, 287, 305, 305, 360, 360, 674, 674, 677, 677, 723, 723, 729, 729, 838, 838, 841, 841, 1131, 1131, 1132, 1132, 1410, 1410, 1429, 1429, 1444, 1444, 1554, 1554], "q = (1/2, 1/2, 1/2)": [32, 32, 37, 39, 48, 55, 57, 66, 69, 81, 82, 95, 105, 115, 119, 125, 130, 141, 144, 145, 156, 159, 170, 176, 180, 185, 201, 208, 278, 281, 285, 290, 313, 313, 344, 344, 671, 675, 677, 679, 723, 724, 729, 733, 837, 839, 840, 843, 1130, 1132, 1135, 1138, 1405, 1408, 1429, 1436, 1452, 1456, 1514, 1528]}, "dispersion_cm-1": {"(ζ, 0, 0)": {"ζ = 0": [0, 0, 0, 30, 36, 47, 51, 60, 60, 63, 65, 92, 101, 105, 119, 127, 127, 130, 140, 143, 143, 149, 159, 163, 173, 195, 205, 207, 272, 282, 285, 285, 292, 331, 341, 346, 669, 675, 676, 681, 719, 723, 730, 739, 837, 837, 840, 841, 1129, 1133, 1135, 1142, 1419, 1421, 1442, 1448, 1448, 1454, 1504, 1534], "ζ = 1/2*": [21, 35, 40, 46, 52, 56, 57, 68, 77, 92, 98, 98, 103, 110, 115, 119, 128, 133, 141, 147, 149, 153, 170, 177, 184, 188, 198, 214, 274, 284, 286, 290, 301, 317, 334, 361, 670, 674, 676, 681, 722, 726, 728, 732, 837, 838, 839, 842, 1131, 1133, 1133, 1136, 1415, 1419, 1426, 1441, 1448, 1457, 1535, 1541], "ζ = 1": [22, 33, 43, 48, 57, 59, 62, 63, 73, 88, 103, 109, 111, 112, 128, 128, 134, 143, 145, 152, 157, 161, 167, 179, 194, 201, 204, 218, 272, 282, 282, 293, 303, 306, 353, 372, 674, 674, 677, 678, 720, 726, 726, 733, 837, 838, 839, 843, 1129, 1132, 1132, 1135, 1401, 1415, 1419, 1436, 1442, 1457, 1560, 1571]}, "(0, ζ, 0)": {"ζ = 0": [0, 0, 0, 30, 35, 47, 51, 58, 60, 63, 67, 92, 101, 105, 117, 127, 130, 133, 133, 140, 143, 159, 162, 173, 174, 180, 195, 214, 269, 282, 285, 292, 300, 318, 341, 358, 669, 675, 676, 681, 719, 723, 730, 740, 836, 837, 840, 842, 1129, 1133, 1135, 1142, 1396, 1419, 1421, 1448, 1453, 1454, 1483, 1581], "ζ = 1/2*": [22, 27, 38, 41, 54, 56, 57, 70, 74, 93, 94, 102, 104, 115, 116, 118, 130, 131, 135, 140, 145, 158, 171, 184, 188, 192, 194, 212, 270, 287, 287, 290, 302, 322, 330, 366, 670, 675, 676, 681, 720, 724, 728, 737, 836, 838, 839, 843, 1128, 1132, 1134, 1139, 1398, 1418, 1420, 1443, 1448, 1450, 1525, 1575], "ζ = 1": [22, 33, 43, 48, 57, 59, 62, 63, 73, 88, 103, 109, 111, 112, 128, 128, 134, 143, 145, 152, 157, 161, 167, 179, 194, 201, 204, 218, 272, 282, 282, 293, 303, 306, 353, 372, 674, 674, 677, 678, 720, 726, 726, 733, 837, 838, 839, 843, 1129, 1132, 1132, 1135, 1401, 1415, 1419, 1436, 1442, 1457, 1560, 1571]}, "(0, 0, ζ)": {"ζ = 0": [0, 0, 0, 30, 47, 51, 55, 58, 60, 63, 65, 92, 101, 105, 117, 127, 127, 130, 133, 143, 143, 143, 159, 163, 173, 193, 195, 205, 282, 285, 285, 285, 292, 331, 341, 346, 669, 675, 676, 681, 719, 723, 730, 739, 837, 840, 840, 841, 1129, 1133, 1136, 1142, 1419, 1421, 1442, 1444, 1448, 1454, 1488, 1504], "ζ = 1/4*": [18, 18, 31, 34, 44, 45, 54, 55, 58, 68, 68, 89, 93, 98, 122, 123, 129, 133, 138, 143, 145, 145, 159, 166, 178, 180, 202, 203, 280, 280, 286, 287, 300, 332, 332, 342, 669, 673, 678, 681, 722, 724, 730, 737, 838, 839, 841, 841, 1131, 1133, 1136, 1139, 1417, 1422, 1443, 1444, 1448, 1452, 1488, 1496], "ζ = 1/2": [27, 27, 33, 33, 43, 43, 53, 53, 67, 67, 71, 71, 90, 90, 121, 121, 137, 137, 139, 139, 148, 148, 165, 165, 177, 177, 203, 203, 276, 276, 287, 287, 316, 316, 335, 335, 671, 671, 679, 679, 725, 725, 733, 733, 838, 838, 841, 841, 1135, 1135, 1135, 1135, 1421, 1421, 1442, 1442, 1448, 1448, 1488, 1488]}}, "density_of_states": {"bin_width_cm-1": 100, "percent_of_modes": [20, 24, 10, 6, 0, 0, 7, 7, 7, 0, 0, 7, 0, 0, 10, 3]}, "mean_frequency_cm-1": 513, "mean_frequency_by_element_cm-1": {"Tl": 48, "Lu": 128, "C": 1006, "O": 490}, "debye_temperature_of_the_mean_frequency_K": 983, "widest_gap_cm-1": 297, "branch_groups": [{"branches": 28, "range_cm-1": [0, 218], "kinetic_energy_percent": {"O": 54, "Tl": 21, "Lu": 19}}, {"branches": 8, "range_cm-1": [269, 372], "kinetic_energy_percent": {"O": 82}}, {"branches": 4, "range_cm-1": [669, 681], "kinetic_energy_percent": {"O": 90, "C": 10}}, {"branches": 4, "range_cm-1": [719, 740], "kinetic_energy_percent": {"O": 90}}, {"branches": 4, "range_cm-1": [836, 846], "kinetic_energy_percent": {"C": 79, "O": 21}}, {"branches": 4, "range_cm-1": [1128, 1142], "kinetic_energy_percent": {"O": 100}}, {"branches": 6, "range_cm-1": [1396, 1458], "kinetic_energy_percent": {"C": 73, "O": 27}}, {"branches": 2, "range_cm-1": [1472, 1581], "kinetic_energy_percent": {"C": 70, "O": 30}}], "zero_point_energy_meV_per_atom": 95.3, "vibrational_free_energy_meV_per_atom": {"50 K": 95, "100 K": 91, "200 K": 77, "298 K": 56, "600 K": -40, "1000 K": -217}, "vibrational_entropy_J_per_K_mol_atoms": {"50 K": 3.9, "100 K": 9.4, "200 K": 17.7, "298 K": 23.7, "600 K": 36.7, "1000 K": 48.0}, "isochoric_heat_capacity_J_per_K_mol_atoms": {"50 K": 5.7, "100 K": 10.0, "200 K": 13.9, "298 K": 16.3, "600 K": 20.8, "1000 K": 23.1}, "isochoric_specific_heat_at_298_K_J_per_g_K": 0.327, "mean_on_site_force_constant_N_per_m": {"Tl": 36, "Lu": 246, "C": 885, "O": 391}, "rms_displacement_along_one_axis_at_298_K_Å": {"Tl": 0.152, "Lu": 0.088, "C": 0.102, "O": 0.136}, "rms_displacement_along_one_axis_at_0_K_Å": {"Tl": 0.045, "Lu": 0.033, "C": 0.054, "O": 0.069}, "rms_displacement_by_axis_at_298_K_Å": {"Tl": {"a": 0.136, "b": 0.119, "c": 0.182}, "Lu": {"a": 0.085, "b": 0.076, "c": 0.105}, "C": {"a": 0.102, "b": 0.093, "c": 0.115}, "O": {"a": 0.136, "b": 0.125, "c": 0.156}}}, "structure": {"cell": {"a": 8.698, "b": 9.857, "c": 6.881, "beta": 108.09}, "sites": [["Tl", "4e", 0, 0.1018, 0.25], ["Lu", "4e", 0, 0.6622, 0.25], ["C", "8f", 0.2081, 0.3874, 0.2247], ["O", "8f", 0.094, 0.3302, 0.0827], ["O", "8f", 0.1594, 0.1769, 0.6918], ["O", "8f", 0.1907, 0.4925, 0.7845]], "relaxed_in": "r²SCAN", "starting_structure": "a guess, made by putting other elements into another crystal's structure, and relaxing or resizing it with learned potentials"}, "ground_state": {"method": "r²SCAN", "program": "dft", "energy_above_hull_meV_per_atom": 0, "magnetic_order": "none"}, "notes_on_the_results": {"notes": ["For the interpolation, each force constant, apart from the dipoles' part, which is summed by Ewald's method, is shared among its pair's periodic images, with weights that fall as the seventh power of their distance, and the shares are then adjusted to meet Born and Huang's conditions of rotational invariance and zero stress. That leaves the modes at the superlattice's own wavevectors as they were calculated.", "Calculated apart, the lowest mode is 10 cm⁻¹ at q = (0, 1/4, 0), where the interpolation gives 11.", "The zone's boundary is listed only where a wave doubles the cell. The softest mode there has 94% of its kinetic energy on Tl, and moves the atoms mostly along c. Tl moves furthest.", "The dispersion's lines are in the reciprocal axes of the conventional cell, and run from Γ up to the wave that doubles the primitive cell. A point with * is interpolated, which is least sure for the lowest branches, and can make a real mode imaginary, or an imaginary one real. At ζ = 0 the longitudinal modes have their shift for that direction."]}, "run_times": {"this_property": ["r²SCAN single point (20 atoms, 4×4×4 k-mesh): 32 s on 4 vCPUs (Intel Xeon).", "r²SCAN single point, 155 runs: from 6 s (20 atoms, 4×4×4 k-mesh) to 3.6 min (160 atoms, 10 k-points) on 16 vCPUs, summing to 94 min.", "r²SCAN DFPT permittivity and Born charges with their ground state (20 atoms, 45 k-points, further k-points of its own for the field's response): 11 s on 16 vCPUs (AMD EPYC).", "phonopy, phonon spectrum and thermal properties from given force constants (20 atoms): 6 s on 4 vCPUs (AMD EPYC).", "phonopy, phonon spectrum and thermal properties from given force constants (20 atoms): 50 s on 1 vCPU (Intel Xeon).", "phonopy, phonon density of states from given force constants (20 atoms): 17 s on 1 vCPU (Intel Xeon).", "phonopy, phonon dispersion from given force constants (20 atoms): 1 s on 1 vCPU (Intel Xeon).", "Together these used 25 vCPU-hours."]}}